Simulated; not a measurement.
{"formula": "Li3Pt2As", "space_group": "I4_1/amd", "property": "plasma frequency and Fermi velocity", "method": {"name": "r²SCAN", "program": "The DFT code and BoltzTraP2 26.3.1", "known_error": "In our tests on 28 metals, its plasma frequencies missed the measured ones by 13% in the median and were mostly too high, most of all in the magnets Fe and FeSn, at 1.7 and 2.6 times the measured."}, "notes": ["BoltzTraP2 interpolated the bands from 302 irreducible k-points. The sums over the Fermi surface are at 300 K, without spin–orbit coupling. The plasma frequency is Drude's, unscreened. All electrons are taken to have one mean free path λ, which isn't calculated. Correlations that make electrons heavier are left out."], "structure": {"origin_choice": 2, "cell": {"a": 3.917, "c": 21.072}, "sites": [["Li", "4a", 0, 0.75, 0.125], ["Li", "8e", 0, 0.25, 0.0401], ["Pt", "8e", 0, 0.25, 0.2046], ["As", "4b", 0, 0.25, 0.375]], "relaxed_in": "r²SCAN", "starting_structure": "a guess, made by putting other elements into another crystal's structure, and relaxing or resizing it with learned potentials"}, "values": {"plasma_frequency_eV": 3.92, "rms_fermi_velocity_1e5_m_per_s": 5.73, "resistivity_times_mean_free_path_1e-16_ohm_m2": 19.6, "lowest_plasma_frequency_eV": 3.26, "highest_plasma_frequency_eV": 4.21, "resistivity_times_mean_free_path_along_best_axis_1e-16_ohm_m2": 16.7, "resistivity_times_mean_free_path_along_worst_axis_1e-16_ohm_m2": 30.2}, "ground_state": {"method": "r²SCAN", "program": "dft", "energy_above_hull_meV_per_atom": 0, "magnetic_order": "none"}, "notes_on_the_results": {"notes": ["The plasma frequency is 4.21 eV in the ab plane and 3.26 along c, with a root mean square of 3.92. On their own k-mesh, these sums have 0.24 states per eV and atom at the Fermi level.", "The resistivity times λ is 16.7 × 10⁻¹⁶ Ω m² in the ab plane and 30.2 along c, with a harmonic mean of 19.6."]}, "run_times": {"this_property": ["r²SCAN single point with band energies (12 atoms, 288 k-points, bands at 65 k-points): 8 s on 4 vCPUs (AMD EPYC).", "r²SCAN single point with band energies, 4 runs (12 atoms, 288 k-points): from 6 s (bands at 157 k-points) to 14 s (bands at 320 k-points) on 16 vCPUs (AMD EPYC), summing to 34 s.", "BoltzTraP2, band interpolation and Boltzmann transport, 3 runs (12 atoms, 7 bands): from 7 s (302 irreducible k-points) to 10 s (65 irreducible k-points) on 4 vCPUs, summing to 25 s.", "Together these used 11 vCPU-minutes."]}}